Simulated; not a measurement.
{"formula": "Sc3Pd2Ag", "space_group": "P4/mmm", "property": "orbital make-up of the electronic states", "method": {"name": "r²SCAN, with Löwdin's projections of the states", "program": "our DFT code", "known_error": "In our tests on 61 crystals, our DFT code and VASP agreed within 0.05 eV on a centre and 1 point on a share nine times in ten, but another choice of orbitals often changes a share by 10 to 60% of itself, and typically moves a centre by 0.1 eV, or by 0.3 for an early metal's d and 0.7 for a metal's p."}, "notes": ["Our DFT code projects the states on free atoms' orbitals, made orthogonal by Löwdin's method, and our own script averages over energy, so counts and shares are approximate.", "A shell's centre is the mean energy of the middle 80% of its filled states, over all its element's atoms, and its marks are the means around their 10% and 90% points. Its count includes its share of the bonds, so a formally empty shell has one too.", "Energies are from the Fermi level, and states are counted down to −12 eV, or −17 for Sc 3d. A shell may have gaps between its marks, so its centre is a mean and needn't be a level. Weight in a distant band can pull a mark far out, and the centre too.", "Densities of states are of both spins, and are converged to about 5%, except beside narrow peaks and in dips. Those at the Fermi level are averaged over about 0.1 eV, so beside a steep edge they take in its tail.", "The rest of the states lies in shells that aren't named, such as most elements' outer s, or in no orbital, as between the atoms. Most metals' empty p shells aren't projected on, so their neighbours' counts and shares take in part of that weight.", "The d shell of Sc is wide enough to take in part of the neighbours' states, so its weight in the filled states and at the Fermi level can be too high."], "values": {"filled_shells": {"Sc 3d": {"electrons_per_atom": 1.8, "centre_eV": -2.18, "lower_mark_eV": -4.8, "upper_mark_eV": -0.2}, "Pd 4d": {"electrons_per_atom": 9.3, "centre_eV": -3.72, "lower_mark_eV": -4.6, "upper_mark_eV": -2.7}, "Ag 4d": {"electrons_per_atom": 9.7, "centre_eV": -5.33, "lower_mark_eV": -5.8, "upper_mark_eV": -4.5}}, "states_at_the_fermi_level_per_eV_per_atom": 0.67, "mean_states_per_eV_per_atom_in_ranges_from_the_fermi_level": {"−1.5 to 0 eV": 0.51, "−0.3 to 0 eV": 0.64, "0 to 0.3 eV": 0.66, "0 to 1.5 eV": 1.14}, "shares_at_the_fermi_level_percent": {"Sc 3d": 58, "Pd 4d": 9, "Ag 4d": 2, "the rest": 31}, "states_at_the_fermi_level_per_eV_per_atom_of_its_element": {"Sc 3d": 0.78, "Pd 4d": 0.18, "Ag 4d": 0.074}}, "structure": {"cell": {"a": 3.312, "c": 10.136}, "sites": [["Sc", "1a", 0, 0, 0], ["Sc", "2g", 0, 0, 0.3219], ["Pd", "2h", 0.5, 0.5, 0.1616], ["Ag", "1d", 0.5, 0.5, 0.5]], "relaxed_in": "r²SCAN", "starting_structure": "a guess, made by putting other elements into another crystal's structure, and relaxing or resizing it with learned potentials"}, "ground_state": {"method": "r²SCAN", "program": "our DFT code", "energy_above_hull_meV_per_atom": 0, "magnetic_order": "none"}, "notes_on_the_results": {"notes": ["Within 1.5 eV of the Fermi level the density of states, per eV and atom and averaged over about 0.1 eV, is highest (1.69) at +0.95 eV. Within 1.5 eV of the Fermi level it is lowest (0.28) at −1.20 eV."]}, "run_times": {"this_property": ["Our DFT code, r²SCAN single point with density of states (6 atoms, 484 k-points, 2,800-point k-mesh for the density of states): 34 s on 4 vCPUs (AMD EPYC)."]}}